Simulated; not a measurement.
{"subject": "Diffusion of O along the Σ17 (530)[001] symmetric tilt boundary of Mo (bcc)", "series": ["Solutes and the host's own atoms diffusing along the Σ17 (530)[001] symmetric tilt boundary of Mo (bcc), in which the moving element changes", "Diffusion of O along grain boundaries of Mo (bcc), in which the boundary changes", "Diffusion of O along the Σ17 (530)[001] symmetric tilt boundary of metals, in which the host changes"], "method": "Plane-wave PAW r²SCAN, at a cutoff of 540 eV, with no spin–orbit coupling, zero-point energy, tunnelling or entropy. The periodic cell has 144 sites and one defect, 9.5 Å from its images. Its size is fixed, as are the atoms at its second boundary, 13.2 Å away. The perfect crystal's cell has 128 sites, and meshes that are about as dense. A learned potential proposed the defect's forms and the hops between them, some of several atoms at once, within about 4.5 Å of the boundary. An optimiser of ours then relaxed on r²SCAN's forces the forms that might be lowest, and the forms and saddles of the lowest routes, aiming at 0.03 eV/Å, on 4 k-points and with a Gaussian smearing of 0.25 eV. Those runs had no spin. Hops in which atoms pass from site to site in a ring round the cell were left out. Each relaxed hop was traced from end to end, in steps that move no atom by more than about 1 Å, so a short one may have no points but its ends and its top. No frequencies were calculated. Each energy is a single point on 25 k-points, with a search for lower electronic states, extrapolated from a smearing of 0.15 eV. There the program solves a few k-points and interpolates to the rest, and the search's trials take a coarser mesh. The other methods are such single points on r²SCAN's deciding structures, on 25 k-points, scaled to their own volume of Mo: PBEsol (510 eV, lengths × 0.9932) and RPBE (510 eV, lengths × 1.008). Lengths, charges and moments are r²SCAN's. A route is a chain of hops that carries O on without end, at least partly along the named direction, and its migration barrier is its highest point over that defect's lowest form. Each activation energy counts from the lowest state in its own cell, so where the boundary binds the mover it can have a higher one than the crystal and still carry more. An activation energy adds the cost of forming that defect from the lowest state of O in the same cell, with the host's atoms taken from or given to the perfect crystal. O was made to travel only as an interstitial.", "known_errors": "In random cases without a gap, a second search, twice as hard and on another potential, changed the easiest direction's value by 0.03 eV on average (2% of the mean value), and by over 0.1 eV in 4 of 32, and the other direction's by 0.02 eV on average (1% of the mean value), and by over 0.1 eV in 3 of 32. In tests, mostly of metals' grain boundaries, a new search in a cell of about twice the area changed the easiest direction's value by 0.15 eV on average (8% of the mean value), and by over 0.1 eV in 7 of 12, and the other direction's by 0.13 eV on average (6% of the mean value), and by over 0.1 eV in 3 of 11. One ordered boundary or interface at 0 K isn't a real one, which is more disordered and has many routes.", "lab_check": "This sort missed its lab check, of activation energies in metals. Differences between guests in one metal were off by 0.41 eV, or 148% of their measured size. Differences between metals' self-diffusion were off by 0.50 eV, or 54% of their measured size. Most guests' measurements are of the triple product, which includes segregation, and were compared with the route's top over the guest in the perfect crystal. The median of three of our higher-energy boundaries stood for a polycrystal. Each was taken in its easiest direction, though a real polycrystal needs the harder ones too.", "clean_boundary": {"method": "r²SCAN", "crystal": "bcc", "sigma": 17, "disorientation_deg": 28.07, "energy_J_m2": 2.053, "excess_volume_A": 0.22, "work_of_separation_J_m2": 4.55, "roomiest_hole_radius_A": 2.0, "roomiest_hole_radius_in_the_bulk_A": 1.76, "repeat_in_coincidence_cells": 1, "found_by": "A search of 2,924 trials on interatomic potentials, ranked by the learned PET-MAD, varied the grains' slide, the boundary's number of atoms and its repeat, at the crystal's composition. r²SCAN relaxed the lowest candidates, and this is the lowest of those that ended soundly, or the simplest that ties with it."}, "doubts": ["Some of these results are doubtful; see the notes after them."], "in_the_perfect_crystal": [{"defect": "O on a site", "searched": {"PET-MAD": {"starts": 5, "forms": 1}, "r²SCAN": {"forms": 1}}, "forms": [{"form": "A", "O": {"neighbours_A": {"Mo": [2.03, 2.18, 2.19, 2.19, 2.19]}, "next_atom_beyond_those_A": 3.43, "Voronoi_volume_A3": 13.4, "from_the_nearest_Mo_site_A": 1.3, "Bader_charge_e": -1.2}, "over_the_lowest_form_eV": {"r²SCAN": 0.0}}], "lowest_form_over_the_lowest_state_of_O_here_eV": {"r²SCAN": 0.33, "PBEsol": 0.28, "RPBE": 0.25}}, {"defect": "O as an interstitial", "searched": {"PET-MAD": {"starts": 22, "forms": 2, "paths": 24}, "r²SCAN": {"forms": 1, "paths": 1, "further_tops_looked_at": 3}}, "forms": [{"form": "A", "O": {"neighbours_A": {"Mo": [1.93, 1.93, 2.19, 2.22, 2.27, 2.31]}, "next_atom_beyond_those_A": 3.49, "Voronoi_volume_A3": 9.8, "Bader_charge_e": -1.29}, "over_the_lowest_form_eV": {"r²SCAN": 0.02}}], "lowest_form_over_the_lowest_state_of_O_here_eV": {"r²SCAN": 0.0, "PBEsol": 0.0, "RPBE": 0.0}, "main_hops": [{"hop": 1, "between_forms": ["A", "A"], "atoms_that_move_A": [["O", 1.63]], "O_at_the_top": {"neighbours_A": {"Mo": [1.95, 1.96, 1.97, 1.97]}, "next_atom_beyond_those_A": 2.86, "Voronoi_volume_A3": 10.2, "Bader_charge_e": -1.24}, "top_over_its_two_ends_eV": {"r²SCAN": [-0.02, -0.02]}, "top_over_the_lowest_form_eV": {"r²SCAN": 0.0}}], "lowest_route_in_any_direction": {"hops_in_a_repeat": 2, "repeat_A": 3.15, "highest_hop": 1, "migration_barrier_eV": {"r²SCAN": 0.02, "PBEsol": 0.07, "RPBE": 0.1}}}], "at_the_boundary": [{"defect": "O on a site", "searched": {"PET-MAD": {"starts": 24, "forms": 11}, "r²SCAN": {"forms": 3}}, "forms": [{"form": "A", "O": {"height_A": 1.19, "neighbours_A": {"Mo": [2.02, 2.08, 2.09, 2.15]}, "next_atom_beyond_those_A": 2.96, "Voronoi_volume_A3": 13.5, "from_the_nearest_Mo_site_A": 1.33, "Bader_charge_e": -1.21}, "over_the_lowest_form_eV": {"r²SCAN": 0.0}}], "lowest_form_over_the_lowest_state_of_O_here_eV": {"r²SCAN": 0.8, "PBEsol": 0.86, "RPBE": 0.7}}, {"defect": "O as an interstitial", "searched": {"PET-MAD": {"starts": 118, "forms": 28, "paths": 723}, "r²SCAN": {"forms": 15, "paths": 10, "further_tops_looked_at": 19}}, "forms": [{"form": "A", "O": {"height_A": 0.0, "neighbours_A": {"Mo": [2.01, 2.09, 2.11, 2.14, 2.22]}, "next_atom_beyond_those_A": 3.01, "Voronoi_volume_A3": 11.1, "Bader_charge_e": -1.24}, "over_the_lowest_form_eV": {"r²SCAN": 0.0}}, {"form": "B", "O": {"height_A": 1.04, "neighbours_A": {"Mo": [2.01, 2.11, 2.12, 2.14, 2.14]}, "next_atom_beyond_those_A": 2.92, "Voronoi_volume_A3": 11.0, "Bader_charge_e": -1.24}, "over_the_lowest_form_eV": {"r²SCAN": 0.01}}, {"form": "C", "O": {"height_A": 1.09, "neighbours_A": {"Mo": [2.04, 2.08, 2.1, 2.1, 2.28]}, "next_atom_beyond_those_A": 3.17, "Voronoi_volume_A3": 11.8, "Bader_charge_e": -1.23}, "over_the_lowest_form_eV": {"r²SCAN": 0.11}}, {"form": "D", "O": {"height_A": 0.73, "neighbours_A": {"Mo": [2.04, 2.05, 2.09, 2.13, 2.2]}, "next_atom_beyond_those_A": 3.06, "Voronoi_volume_A3": 11.2, "Bader_charge_e": -1.24}, "over_the_lowest_form_eV": {"r²SCAN": 0.17}}, {"form": "E", "O": {"height_A": 1.71, "neighbours_A": {"Mo": [2.05, 2.09, 2.1, 2.14, 2.15, 2.63]}, "next_atom_beyond_those_A": 3.25, "Voronoi_volume_A3": 10.8, "Bader_charge_e": -1.26}, "over_the_lowest_form_eV": {"r²SCAN": 0.18}}, {"form": "F", "O": {"height_A": 1.63, "neighbours_A": {"Mo": [2.06, 2.09, 2.15, 2.15, 2.24, 2.33]}, "next_atom_beyond_those_A": 3.35, "Voronoi_volume_A3": 10.7, "Bader_charge_e": -1.27}, "over_the_lowest_form_eV": {"r²SCAN": 0.19}}, {"form": "G", "O": {"height_A": 0.52, "neighbours_A": {"Mo": [2.12, 2.14, 2.16, 2.24, 2.24, 2.27]}, "next_atom_beyond_those_A": 2.95, "Voronoi_volume_A3": 10.6, "Bader_charge_e": -1.25}, "over_the_lowest_form_eV": {"r²SCAN": 0.27}}, {"form": "H", "O": {"height_A": 0.39, "neighbours_A": {"Mo": [1.98, 2.04, 2.11, 2.13, 2.15]}, "next_atom_beyond_those_A": 2.76, "Voronoi_volume_A3": 10.7, "Bader_charge_e": -1.27}, "over_the_lowest_form_eV": {"r²SCAN": 0.58}}, {"form": "I", "O": {"height_A": 0.69, "neighbours_A": {"Mo": [1.96, 2.04, 2.08, 2.17, 2.18]}, "next_atom_beyond_those_A": 3.02, "Voronoi_volume_A3": 11.1, "Bader_charge_e": -1.26}, "over_the_lowest_form_eV": {"r²SCAN": 0.99}}, {"form": "J", "O": {"height_A": 0.53, "neighbours_A": {"Mo": [1.95, 1.95, 2.13, 2.16, 2.17]}, "next_atom_beyond_those_A": 3.2, "Voronoi_volume_A3": 10.9, "Bader_charge_e": -1.25}, "over_the_lowest_form_eV": {"r²SCAN": 1.01}}], "lowest_form_over_the_lowest_state_of_O_here_eV": {"r²SCAN": 0.0, "PBEsol": 0.0, "RPBE": 0.0}, "main_hops": [{"hop": 1, "between_forms": ["H", "D"], "atoms_that_move_A": [["O", 0.78]], "O_at_the_top": {"height_A": 0.39, "neighbours_A": {"Mo": [1.98, 2.04, 2.11, 2.13, 2.15]}, "next_atom_beyond_those_A": 2.76, "Voronoi_volume_A3": 10.7, "Bader_charge_e": -1.27}, "top": "Its higher end, as no barrier was found between the two.", "top_over_its_two_ends_eV": {"r²SCAN": [0.0, 0.41]}, "top_over_the_lowest_form_eV": {"r²SCAN": 0.58}}, {"hop": 2, "between_forms": ["C", "A"], "atoms_that_move_A": [["O", 1.31]], "O_at_the_top": {"height_A": 0.5, "neighbours_A": {"Mo": [2.01, 2.02, 2.06]}, "next_atom_beyond_those_A": 2.55, "Voronoi_volume_A3": 12.5, "Bader_charge_e": -1.21}, "top_over_its_two_ends_eV": {"r²SCAN": [0.48, 0.59]}, "top_over_the_lowest_form_eV": {"r²SCAN": 0.59}}, {"hop": 3, "between_forms": ["C", "E"], "atoms_that_move_A": [["O", 1.65]], "O_at_the_top": {"height_A": 1.46, "neighbours_A": {"Mo": [2.02, 2.04, 2.07, 2.29, 2.43]}, "next_atom_beyond_those_A": 2.69, "Voronoi_volume_A3": 11.6, "Bader_charge_e": -1.23}, "top_over_its_two_ends_eV": {"r²SCAN": [0.55, 0.48]}, "top_over_the_lowest_form_eV": {"r²SCAN": 0.66}}, {"hop": 4, "between_forms": ["I", "D"], "atoms_that_move_A": [["O", 1.53]], "O_at_the_top": {"height_A": 0.57, "neighbours_A": {"Mo": [1.97, 2.03, 2.12, 2.17, 2.32]}, "next_atom_beyond_those_A": 2.65, "Voronoi_volume_A3": 11.1, "Bader_charge_e": -1.26}, "top_over_its_two_ends_eV": {"r²SCAN": [0.06, 0.88]}, "top_over_the_lowest_form_eV": {"r²SCAN": 1.04}}, {"hop": 5, "between_forms": ["J", "F"], "atoms_that_move_A": [["O", 1.47]], "O_at_the_top": {"height_A": 0.63, "neighbours_A": {"Mo": [1.96, 1.97, 2.04, 2.18, 2.3]}, "next_atom_beyond_those_A": 3.08, "Voronoi_volume_A3": 11.1, "Bader_charge_e": -1.25}, "top_over_its_two_ends_eV": {"r²SCAN": [0.1, 0.92]}, "top_over_the_lowest_form_eV": {"r²SCAN": 1.11}}, {"hop": 6, "between_forms": ["I", "H"], "atoms_that_move_A": [["O", 1.22]], "O_at_the_top": {"height_A": 0.55, "neighbours_A": {"Mo": [1.97, 2.03, 2.05, 2.07]}, "next_atom_beyond_those_A": 2.64, "Voronoi_volume_A3": 11.6, "Bader_charge_e": -1.24}, "top_over_its_two_ends_eV": {"r²SCAN": [0.15, 0.55]}, "top_over_the_lowest_form_eV": {"r²SCAN": 1.13}}, {"hop": 7, "between_forms": ["J", "G"], "atoms_that_move_A": [["O", 1.37]], "O_at_the_top": {"height_A": 0.46, "neighbours_A": {"Mo": [1.97, 1.99, 2.12, 2.16]}, "next_atom_beyond_those_A": 2.52, "Voronoi_volume_A3": 11.1, "Bader_charge_e": -1.24}, "top_over_its_two_ends_eV": {"r²SCAN": [0.26, 1.0]}, "top_over_the_lowest_form_eV": {"r²SCAN": 1.27}}], "lowest_route_along_[001]": {"hops_in_a_repeat": 3, "repeat_A": {"[001]": 3.15, "[3-50]": 0.0}, "highest_hop": 6, "migration_barrier_eV": {"r²SCAN": 1.13, "PBEsol": 1.13, "RPBE": 0.97}}, "lowest_route_along_[3-50]": {"hops_in_a_repeat": 12, "repeat_A": {"[001]": 4.73, "[3-50]": 9.19}, "highest_hop": 7, "migration_barrier_eV": {"r²SCAN": 1.27, "PBEsol": 1.31, "RPBE": 1.19}}}], "result": {"in the perfect crystal": {"carried_in_r²SCAN_by": "O as an interstitial", "activation_energy_eV": {"r²SCAN": 0.02, "PBEsol": 0.07, "RPBE": 0.1}}, "along [001]": {"carried_in_r²SCAN_by": "O as an interstitial", "activation_energy_eV": {"r²SCAN": 1.13, "PBEsol": 1.13, "RPBE": 0.97}}, "along [3-50]": {"carried_in_r²SCAN_by": "O as an interstitial", "activation_energy_eV": {"r²SCAN": 1.27, "PBEsol": 1.31, "RPBE": 1.19}}, "segregation_energy_eV_negative_if_bound": {"r²SCAN": -2.29, "PBEsol": -2.24, "RPBE": -2.09}, "easiest_top_over_the_lowest_state_in_the_perfect_crystal_eV": {"r²SCAN": -1.16, "PBEsol": -1.11, "RPBE": -1.12}, "easiest_direction_less_the_perfect_crystal_eV": {"r²SCAN": 1.11, "PBEsol": 1.06, "RPBE": 0.87}, "agreement": "The methods agree on the sign. In r²SCAN, PBEsol and RPBE the activation energy is higher along the boundary. They span 0.24 eV, or 22% of the largest.", "with_the_segregation_energy_counted": {"about": "That difference plus the segregation energy is the change in the activation energy of the flux of O, while it's dilute and in equilibrium with the perfect crystal. A strongly bound one soon fills its sites, and then gains less.", "easiest_direction_less_the_perfect_crystal_eV": {"r²SCAN": -1.18, "PBEsol": -1.18, "RPBE": -1.22}, "agreement": "The methods agree on the sign. In r²SCAN, PBEsol and RPBE that flux has a lower activation energy along the boundary. They span 0.04 eV, or 3% of the largest."}, "log10_rates": {"about": "The common logarithm of (kT/h) exp(−E/kT), per second, with that activation energy as E. The prefactor is assumed, and entropies and correlation are left out, so it may be off by a few powers of ten.", "at_100_C": {"easiest direction": {"r²SCAN": -2.4, "PBEsol": -2.4, "RPBE": -0.2, "spread": 2.2}, "perfect crystal": {"r²SCAN": 12.6, "PBEsol": 11.9, "RPBE": 11.5, "spread": 1.1}}, "at_400_C": {"easiest direction": {"r²SCAN": 4.7, "PBEsol": 4.7, "RPBE": 5.9, "spread": 1.2}, "perfect crystal": {"r²SCAN": 13.0, "PBEsol": 12.6, "RPBE": 12.4, "spread": 0.6}}}}, "structures": {"of": "O as an interstitial, at the boundary, relaxed in r²SCAN", "cell_A": [[9.4523, 0.0, 0.0], [4.7262, 9.186, 0.0], [0.0, 0.0, 26.3686]], "boundary_at_z_A": 13.18, "symbols": "Mo Mo Mo Mo Mo Mo Mo Mo Mo Mo Mo Mo Mo Mo Mo Mo Mo Mo Mo Mo Mo Mo Mo Mo Mo Mo Mo Mo Mo Mo Mo Mo Mo Mo Mo Mo Mo Mo Mo Mo Mo Mo Mo Mo Mo Mo Mo Mo Mo Mo Mo Mo Mo Mo Mo Mo Mo Mo Mo Mo Mo Mo Mo Mo Mo Mo Mo Mo Mo Mo Mo Mo Mo Mo Mo Mo Mo Mo Mo Mo Mo Mo Mo Mo Mo Mo Mo Mo Mo Mo Mo Mo Mo Mo Mo Mo Mo Mo Mo Mo Mo Mo Mo Mo Mo Mo Mo Mo Mo Mo Mo Mo Mo Mo Mo Mo Mo Mo Mo Mo Mo Mo Mo Mo Mo Mo Mo Mo Mo Mo Mo Mo Mo Mo Mo Mo Mo Mo Mo Mo Mo Mo Mo Mo O", "lowest_form_A": [[0.13, 4.9, 0.52], [1.66, 7.1, 0.65], [2.12, 0.15, 1.61], [0.5, 2.29, 1.95], [-0.29, 6.89, 24.42], [1.33, 4.75, 24.76], [2.45, 2.51, 25.72], [0.92, 0.31, 25.84], [3.28, 4.9, 0.52], [4.81, 7.1, 0.65], [5.27, 0.15, 1.61], [3.65, 2.29, 1.95], [2.86, 6.89, 24.42], [4.48, 4.75, 24.76], [5.6, 2.51, 25.72], [4.07, 0.31, 25.84], [6.44, 4.9, 0.52], [7.96, 7.1, 0.65], [8.42, 0.15, 1.61], [6.8, 2.29, 1.95], [6.01, 6.89, 24.42], [7.63, 4.75, 24.76], [8.75, 2.51, 25.72], [7.22, 0.31, 25.84], [1.9, 4.43, 2.58], [0.33, 6.63, 3.04], [-1.16, 8.74, 3.64], [1.99, 1.76, 4.17], [0.39, 3.9, 4.69], [1.96, 6.05, 5.23], [0.4, 8.2, 5.78], [0.4, 1.19, 6.31], [1.96, 3.34, 6.87], [0.39, 5.5, 7.39], [-1.17, 7.65, 7.93], [1.98, 0.63, 8.46], [0.37, 2.77, 9.02], [1.93, 4.97, 9.54], [0.46, 7.08, 10.13], [0.44, 0.05, 10.51], [1.83, 2.22, 11.23], [0.22, 4.38, 11.6], [-0.8, 6.64, 12.58], [0.69, 8.88, 12.65], [1.41, 4.42, 13.76], [-0.29, 2.18, 14.04], [-0.51, 9.07, 14.8], [1.09, 6.93, 15.14], [-0.35, 4.81, 15.79], [1.23, 2.62, 16.28], [2.73, 0.47, 16.82], [-0.42, 7.46, 17.38], [1.19, 5.32, 17.9], [-0.39, 3.15, 18.44], [1.18, 0.98, 18.99], [1.18, 8.01, 19.51], [-0.39, 5.84, 20.07], [1.18, 3.67, 20.59], [2.75, 1.51, 21.15], [-0.4, 8.54, 21.68], [1.21, 6.39, 22.2], [-0.36, 4.18, 22.73], [1.12, 2.06, 23.34], [1.11, 9.05, 23.79], [5.05, 4.43, 2.58], [3.48, 6.63, 3.04], [1.99, 8.74, 3.64], [5.14, 1.76, 4.17], [3.54, 3.9, 4.69], [5.11, 6.05, 5.22], [3.54, 8.2, 5.78], [3.55, 1.18, 6.3], [5.11, 3.34, 6.86], [3.54, 5.5, 7.39], [1.98, 7.65, 7.93], [5.13, 0.63, 8.47], [3.52, 2.77, 9.01], [5.08, 4.96, 9.54], [3.6, 7.08, 10.11], [3.64, 0.08, 10.55], [5.0, 2.25, 11.26], [3.37, 4.38, 11.58], [2.32, 6.7, 12.52], [3.84, 8.82, 12.62], [4.57, 4.34, 13.72], [3.18, 2.18, 13.94], [2.62, 9.09, 14.76], [4.25, 6.95, 15.15], [2.82, 4.79, 15.8], [4.39, 2.6, 16.27], [5.89, 0.46, 16.84], [2.74, 7.47, 17.37], [4.34, 5.31, 17.9], [2.76, 3.14, 18.45], [4.33, 0.98, 18.99], [4.33, 8.01, 19.51], [2.76, 5.85, 20.06], [4.33, 3.67, 20.59], [5.9, 1.51, 21.15], [2.75, 8.54, 21.68], [4.36, 6.39, 22.2], [2.79, 4.18, 22.73], [4.27, 2.06, 23.34], [4.26, 9.05, 23.79], [8.2, 4.43, 2.58], [6.63, 6.63, 3.03], [5.14, 8.74, 3.64], [8.29, 1.76, 4.17], [6.69, 3.9, 4.7], [8.26, 6.06, 5.23], [6.7, 8.2, 5.78], [6.7, 1.18, 6.3], [8.26, 3.34, 6.86], [6.69, 5.5, 7.39], [5.13, 7.64, 7.92], [8.27, 0.63, 8.46], [6.68, 2.77, 9.01], [8.24, 4.97, 9.54], [6.76, 7.07, 10.12], [6.77, 0.09, 10.56], [8.13, 2.24, 11.25], [6.53, 4.39, 11.58], [5.47, 6.66, 12.53], [7.02, 8.75, 12.59], [7.71, 4.33, 13.73], [6.17, 2.11, 13.88], [5.75, 9.09, 14.76], [7.4, 6.94, 15.15], [5.97, 4.8, 15.78], [7.51, 2.6, 16.28], [9.03, 0.47, 16.84], [5.88, 7.47, 17.36], [7.48, 5.31, 17.9], [5.92, 3.14, 18.45], [7.48, 0.98, 19.0], [7.48, 8.01, 19.51], [5.91, 5.85, 20.06], [7.48, 3.67, 20.59], [9.05, 1.52, 21.14], [5.9, 8.54, 21.68], [7.51, 6.39, 22.2], [5.94, 4.18, 22.73], [7.42, 2.06, 23.34], [7.41, 9.05, 23.79], [1.48, 1.4, 13.18]], "top_of_the_easiest_route_A": [[0.13, 4.9, 0.52], [1.66, 7.1, 0.65], [2.12, 0.15, 1.61], [0.5, 2.29, 1.95], [-0.29, 6.89, 24.42], [1.33, 4.75, 24.76], [2.45, 2.51, 25.72], [0.92, 0.31, 25.84], [3.28, 4.9, 0.52], [4.81, 7.1, 0.65], [5.27, 0.15, 1.61], [3.65, 2.29, 1.95], [2.86, 6.89, 24.42], [4.48, 4.75, 24.76], [5.6, 2.51, 25.72], [4.07, 0.31, 25.84], [6.44, 4.9, 0.52], [7.96, 7.1, 0.65], [8.42, 0.15, 1.61], [6.8, 2.29, 1.95], [6.01, 6.89, 24.42], [7.63, 4.75, 24.76], [8.75, 2.51, 25.72], [7.22, 0.31, 25.84], [1.9, 4.43, 2.57], [0.34, 6.63, 3.03], [-1.15, 8.75, 3.63], [2.0, 1.76, 4.16], [0.4, 3.91, 4.68], [1.98, 6.06, 5.21], [0.41, 8.21, 5.77], [0.42, 1.19, 6.29], [1.99, 3.36, 6.85], [0.41, 5.51, 7.38], [-1.15, 7.66, 7.92], [2.0, 0.64, 8.44], [0.4, 2.8, 8.98], [1.97, 5.0, 9.52], [0.48, 7.11, 10.12], [0.51, 0.1, 10.54], [1.94, 2.26, 11.19], [0.3, 4.49, 11.58], [-0.88, 6.74, 12.51], [0.75, 8.88, 12.65], [1.45, 4.29, 13.77], [-0.32, 2.07, 14.27], [-0.55, 9.09, 14.76], [1.07, 6.93, 15.13], [-0.36, 4.8, 15.83], [1.2, 2.58, 16.3], [2.71, 0.45, 16.84], [-0.44, 7.46, 17.37], [1.17, 5.3, 17.92], [-0.41, 3.13, 18.46], [1.16, 0.97, 19.0], [1.16, 8.0, 19.52], [-0.4, 5.84, 20.08], [1.17, 3.66, 20.6], [2.74, 1.5, 21.16], [-0.41, 8.53, 21.69], [1.2, 6.38, 22.21], [-0.37, 4.18, 22.73], [1.11, 2.06, 23.34], [1.11, 9.04, 23.8], [5.05, 4.44, 2.57], [3.49, 6.63, 3.02], [2.0, 8.74, 3.63], [5.15, 1.76, 4.16], [3.55, 3.9, 4.69], [5.13, 6.06, 5.22], [3.56, 8.2, 5.75], [3.57, 1.2, 6.3], [5.13, 3.36, 6.85], [3.56, 5.51, 7.37], [2.0, 7.66, 7.9], [5.15, 0.64, 8.46], [3.55, 2.79, 9.01], [5.12, 4.98, 9.54], [3.63, 7.1, 10.1], [3.65, 0.1, 10.56], [5.03, 2.26, 11.29], [3.4, 4.43, 11.58], [2.28, 6.7, 12.5], [3.89, 8.82, 12.64], [4.54, 4.32, 13.76], [2.9, 2.13, 13.92], [2.59, 9.1, 14.75], [4.22, 6.93, 15.16], [2.79, 4.78, 15.8], [4.34, 2.58, 16.29], [5.86, 0.44, 16.85], [2.71, 7.46, 17.37], [4.31, 5.3, 17.93], [2.74, 3.13, 18.46], [4.31, 0.97, 19.0], [4.31, 8.0, 19.53], [2.74, 5.84, 20.07], [4.32, 3.66, 20.6], [5.89, 1.51, 21.16], [2.74, 8.53, 21.69], [4.35, 6.38, 22.21], [2.78, 4.18, 22.73], [4.26, 2.06, 23.34], [4.26, 9.04, 23.8], [8.2, 4.43, 2.57], [6.64, 6.63, 3.03], [5.15, 8.74, 3.63], [8.3, 1.76, 4.16], [6.7, 3.9, 4.68], [8.28, 6.06, 5.22], [6.71, 8.21, 5.77], [6.71, 1.19, 6.29], [8.29, 3.36, 6.85], [6.71, 5.51, 7.38], [5.15, 7.65, 7.92], [8.3, 0.61, 8.39], [6.69, 2.78, 8.98], [8.27, 5.0, 9.52], [6.79, 7.1, 10.11], [6.8, 0.08, 10.53], [8.24, 2.16, 10.96], [6.51, 4.39, 11.58], [5.43, 6.66, 12.49], [7.01, 8.87, 12.64], [7.59, 4.48, 13.83], [5.96, 2.12, 14.1], [5.75, 9.08, 14.77], [7.38, 6.95, 15.15], [5.91, 4.81, 15.85], [7.49, 2.6, 16.31], [9.01, 0.43, 16.88], [5.86, 7.46, 17.39], [7.46, 5.31, 17.93], [5.89, 3.13, 18.46], [7.46, 0.97, 19.0], [7.46, 8.0, 19.52], [5.9, 5.84, 20.08], [7.47, 3.67, 20.61], [9.04, 1.51, 21.16], [5.89, 8.53, 21.69], [7.5, 6.38, 22.21], [5.93, 4.18, 22.73], [7.41, 2.06, 23.34], [7.41, 9.04, 23.8], [-0.87, 3.15, 12.63]]}, "notes_on_the_results": {"doubts": ["For O as an interstitial, in the perfect crystal: its path is nearly flat, and in r²SCAN, PBEsol and RPBE the point that the search took for its top lies under its lowest form, so the energies count from that point, and the barrier is the size of their difference."]}, "run_times": ["search for forms and paths on the learned potential PET-MAD, 16 runs (128 to 145 atoms): 1 to 2,759 s each on 8 vCPUs (AMD EPYC, AMD EPYC 9755, Intel Xeon).", "search for forms and paths on the learned potential PET-MAD, 2 runs (144 to 145 atoms): 30 to 2,557 s each on 16 vCPUs (AMD EPYC, Intel Xeon Platinum 8259CL).", "r²SCAN relaxations of forms, paths and saddles in the DFT code, 33 runs (144 to 145 atoms): 25 to 2,789 s each on 16 vCPUs (AMD EPYC, Intel Xeon).", "force constants on the learned potential PET-MAD, from which DFT's optimiser starts (144 atoms): 37 s on 8 vCPUs (AMD EPYC 9755).", "r²SCAN relaxations of forms, paths and saddles in the DFT code (144 atoms): 24 s on one H100.", "r²SCAN single point, with a search for lower electronic states, in the DFT code, 20 runs (128 to 145 atoms): 33 to 92 s each on one H100.", "PBEsol stresses of the perfect crystal, for its lattice, in the DFT code (1 atoms): 5 s on 16 vCPUs (AMD EPYC).", "PBEsol single point, with a search for lower electronic states, in the DFT code, 7 runs (129 to 145 atoms): 28 to 43 s each on one H100.", "RPBE stresses of the perfect crystal, for its lattice, in the DFT code (1 atoms): 4 s on 16 vCPUs (AMD EPYC).", "RPBE single point, with a search for lower electronic states, in the DFT code, 6 runs (129 to 145 atoms): 20 to 35 s each on one H100.", "r²SCAN single point, with a search for lower electronic states, in the DFT code, 2 runs (128 to 144 atoms): 411 to 1,371 s each on 16 vCPUs (AMD EPYC, Intel Xeon).", "PBEsol single point, with a search for lower electronic states, in the DFT code, 3 runs (128 to 144 atoms): 219 to 1,254 s each on 16 vCPUs (AMD EPYC, Intel Xeon).", "RPBE single point, with a search for lower electronic states, in the DFT code, 4 runs (128 to 144 atoms): 174 to 1,081 s each on 16 vCPUs (AMD EPYC, Intel Xeon).", "r²SCAN relaxations of forms, paths and saddles in the DFT code, 4 runs (128 to 129 atoms): 801 to 2,592 s each on 8 vCPUs (AMD EPYC 9755, Intel Xeon)."]}